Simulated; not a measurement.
{"formula": "ZrNi5Si", "space_group": "P4/mmm", "property": "Bader charges", "method": {"name": "r²SCAN, with Bader's analysis of the density", "program": "our DFT code", "known_error": "In our tests on over 100 crystals, our DFT code's and VASP's mean charges of an element differed by 0.01 e in the median, and by about 0.3 e at most, in perchlorates, where our DFT code's match a calculation with all the electrons."}, "notes": ["Sites are numbered by element in the order of the structure's list, and are given only where an element's atoms differ by 0.05 e or more.", "A Bader charge is not an oxidation state: in a salt it's usually smaller, and in an alloy it also counts how the atoms share the space.", "Our own script averages the atoms' charges, and gives any maximum of the density on a bond between two like atoms of a non-metal or metalloid to those atoms.", "Electrons between the atoms, as in an electride, count as an atom's unless the density has a maximum there."], "structure": {"cell": {"a": 3.714, "c": 6.37}, "sites": [["Zr", "1a", 0, 0, 0], ["Ni", "1c", 0.5, 0.5, 0], ["Ni", "4i", 0, 0.5, 0.2925], ["Si", "1d", 0.5, 0.5, 0.5]], "relaxed_in": "r²SCAN", "starting_structure": "a guess, made by putting other elements into a known structure and scaling its cell"}, "values": {"mean_charges_e": {"Zr": 1.58, "Ni": -0.43, "Si": 0.56}, "charges_of_unlike_sites_e": {"Ni1": -0.48, "Ni2": -0.41}, "mean_basin_volumes_Å3": {"Zr": 12.1, "Ni": 13.0, "Si": 10.9}}, "ground_state": {"method": "r²SCAN", "program": "our DFT code", "energy_above_hull_meV_per_atom": 112, "magnetic_order": "none"}, "run_times": {"this_property": ["Our DFT code, r²SCAN single point with Bader charges (7 atoms, 968 k-points): 30 s on 4 vCPUs (AMD EPYC)."]}}